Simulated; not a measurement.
{"formula": "K5BaZrAs4", "space_group": "Cc", "property": "magnetic ground state among collinear orders", "method": {"name": "r²SCAN+rVV10", "program": "dft", "known_error": "On metals with no moment on V to Ni or in an f shell in our tests, it told rightly whether a magnet has a net moment or is an antiferromagnet in 4 of 7, gave moments to 7 of 18 that have no magnetic order, and made weak magnets' moments several times too large. Its competing phases and elements may have used any of our builds. Put on one zero, their energies agreed within 0.13 meV per atom in nine of ten, but about one magnetic run in fifty ended in another state."}, "notes": ["The moments are spins alone, and a site's is that within a sphere whose radius is about 0.4 of its atom's shortest bond.", "A label such as As1 counts that element's sites, in the structure's order."], "caution": "Some of these results are doubtful; see the notes after them.", "structure": {"cell": {"a": 10.512, "b": 18.226, "c": 8.114, "beta": 91.23}, "sites": [["K", "4a", 0, 0.031, 0], ["K", "4a", 0.0028, 0.3634, 0.3211], ["K", "4a", 0.2202, 0.4302, 0.7936], ["K", "4a", 0.2877, 0.0684, 0.3354], ["K", "4a", 0.2931, 0.2641, 0.4971], ["Ba", "4a", 0.2035, 0.2345, 0.0013], ["Zr", "4a", 0.0029, 0.1658, 0.606], ["As", "4a", -0.0037, 0.3018, 0.7116], ["As", "4a", 0.0041, 0.1731, 0.286], ["As", "4a", 0.2052, 0.101, 0.7242], ["As", "4a", 0.292, 0.3981, 0.1921]], "relaxed_in": "r²SCAN+rVV10", "starting_structure": "a guess, made by putting other elements into another crystal's structure, and relaxing or resizing it with learned potentials"}, "values": {"magnetic_order": "ferromagnetic", "kind_of_order_is_decided_in_this_method": false, "net_moment_μB_per_formula_unit": 0.99, "magnetisation_T": 0.03, "site_moments_μB": {"Zr": -0.05, "As1": 0.12, "As2": 0.12, "As3": 0.07, "As4": 0.14}, "spin_polarisation_at_fermi_level_percent": -96, "whole_band_gap_of_the_insulating_spin_eV": 1.71, "list_of_orders": [{"order": "parallel spins", "energy_meV_per_magnetic_atom": 0}, {"order": "no moments", "energy_meV_per_magnetic_atom": 13.6}]}, "ground_state": {"method": "r²SCAN+rVV10", "program": "dft", "energy_above_hull_meV_per_atom": 23}, "notes_on_the_results": {"notes": ["By their coarse meshes of k-points, the list's energies can be several meV off.", "The polarisation is averaged over about 0.1 eV, and is negative since it favours the minority spin.", "The magnetic order is undecided, since a rougher run with opposed spins, which are slight within the atomic spheres, ended near or below parallel spins and wasn't followed up. The values are for the lowest of the other states. DFT often gives a metal weak moments that the real one lacks, so this one's may not be real.", "No state is clearly lower than this one, of those found from ten collinear starts. The list's distances and energies, per As, are from rougher runs with fewer k-points, on the structure relaxed from parallel spins. With the two compared states relaxed and with the full k-points, the best other state lies 12.8 meV per As higher. One rougher run, whose opposed spins are slight within the atomic spheres, ended 1.3 meV per As above parallel spins, and isn't counted among the other states. So parallel spins may lead by less or not at all.", "The ground state's Fermi level lies about 0.1 eV below a gap of about 1.5 eV, with 2 holes between them for every 22 atoms. It is a half-metal, with its gap in the majority spin."]}}